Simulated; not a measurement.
{"reaction": "Hf(CH3)2Cp2 + Si(OH)(CH3)(OSiH3)2 → Hf(OSi(CH3)(OSiH3)2)(CH3)Cp2 + CH4", "site": "Si(OH)(CH3)(OSiH3)2 stands for a silanol beside a methyl. The surface is a low-k SiOCH.", "what": "Exchange. It breaks Hf–C and H–O, and makes Hf–O and H–C.", "abbreviations": {"Cp": "cyclopentadienyl, C5H5"}, "about": "In area-selective deposition, unwanted growth often starts at a few sites or flaws of the surface that should stay bare. This is one first reaction at such a site, of a precursor, a fragment of one, an inhibitor, a co-reactant or a by-product. The second reactant is a small molecule that stands for one site of a surface, and its other groups only cap the bonds that would go on into the solid. It's free in the gas, so it lacks the solid's stiffness, crowding and neighbouring sites, and a cap that bends round and binds can set a value or a trend. Each molecule is taken as a monomer, though some dimerise, as many of Al's do. The entropies and rates are those of two free molecules, so they don't give a chance of sticking to a surface. The reaction was listed by rule, so the same pair may react faster in another way, and its molecules may never have been made. A complex may be held by a cap, and needn't be the lowest. Formulas show which atoms were joined at the start, and no multiple bonds.", "method": {"program": "PySCF 2.15.1, in Gaussian basis sets with density fitting. Elements beyond Kr have scalar-relativistic core potentials, and lighter ones no relativity.", "search": "The learned potential OrbMol-v2 searched each molecule's shapes, conformers and spins. It sought the path from random guesses with the bonds half made, and by drawing the free molecules together, and followed each saddle down on both sides. Isomers of one complex are taken to interconvert freely.", "structures": "The lowest few forms of each molecule and the lowest path's saddles were relaxed in ωB97X-D3(BJ), in def2-TZVP with def2-SVP on C and H. So were that path's intermediates, and the reactants' complex and the deepest one where the potential binds them by over 34 kJ/mol, in one whole spin. That functional also gave the harmonic vibrations (by finite differences), the dipoles, the Mayer bond orders and the Hirshfeld charges, whose free atoms are spherical, spin-restricted Hartree–Fock ones.", "energies": "Single points on those structures in def2-TZVPD, with no counterpoise correction. ωB97M-V is the main method, and each molecule has the spin that is lowest in it. Open shells are unrestricted, and so is a singlet saddle, pair's complex or molecule with a partly filled d shell, where ωB97X-D3(BJ) finds that lower. Those states were tested for stability only in that functional, from which the others start. The d⁰ molecules of Cr, Ru and Os were tested too, unless a doubt says otherwise, but are taken as open shells only where all four functionals prefer that by 8 kJ/mol or more, since exact exchange favours it. Other singlet molecules are restricted and untested. r²SCAN has no exact exchange, and usually puts barriers too low. Spin–orbit coupling is left out, but for the levels of free O, OH and halogen atoms, which are from separate first-order PBE0 runs in our DFT code.", "thermal_terms": "Ideal gases at 1 bar, of rigid rotors with unscaled harmonic vibrations, each in one conformer. The entropy of modes under about 100 cm⁻¹ is damped by Grimme's formula. All the methods share these terms.", "rates": "Transition-state theory from the free reactants over each saddle, with Eckart's tunnelling. That is in series with their meeting, as hard spheres 5 Å across, and with the products' parting, by detailed balance with such a meeting (or for a single product, with its falling apart at kT/h). They're forward rates, in the limit of high pressure, with any complex in a steady state. An error of 10 kJ/mol changes one eightfold at 300 °C. The shared entropies' error can be tenfold too, and isn't in the spread."}, "known_errors": ["Against measurements on small molecules, ωB97M-V missed three of our five marks. Its reaction enthalpies are off by 7 kJ/mol on average (8%) in 27 cases with no transition metal, which passed, and by 20 (24%) in 14 with one, which missed. Its 16 rates of abstraction are off threefold on average, which passed. Its 12 other rates are off twentyfold, and their changes between like cases by 106%, which missed. The worst are its only two of transition metals: Ti(NMe2)4 with NH3 is ten million times too slow, for no known reason, and Fe(CO)4 with H2, which changes spin, 20,000 times too fast. Its 20 activation energies are off by 7 kJ/mol (42%), which missed. In that order CCSD(T), which lacks that Ti case, is off by 6%, 16%, elevenfold, eightfold and 21%. Four more cases have no calculated rate. Nearly all the rates are of silanes and germanes, and none is of Mo, W, Ru, Rh or Ir, nor of an exchange between centres, a silylation, an addition to an oxo or a transfer of O.", "In 47 random cases with a rate, most of them small, a separate search from other random starts gave one over ten times higher in 1 (2%), by 300,000 times, and over ten times lower in 2.", "DFT refines only the potential's lowest saddle for a stage, unless that fails. ", "No site's model was checked against a measurement on a surface. So a small difference between two sites may be chance."], "molecules": {"Hf(CH3)2Cp2": {"spin": "singlet", "reacting_bonds": ["Hf–C 2.25 Å, order 1.07"], "charges_e": ["Hf +0.53"], "dipole_D": 1.9, "symmetry_number": 2}, "Si(OH)(CH3)(OSiH3)2": {"spin": "singlet", "reacting_bonds": ["H–O 0.96 Å, order 0.93"], "dipole_D": 0.54, "symmetry_number": 1}, "Hf(OSi(CH3)(OSiH3)2)(CH3)Cp2": {"spin": "singlet", "reacting_bonds": ["Hf–O 1.98 Å, order 0.90"], "charges_e": ["Hf +0.58"], "dipole_D": 2.76, "symmetry_number": 1}, "CH4": {"spin": "singlet", "reacting_bonds": ["H–C 1.10 Å, order 1.00"], "dipole_D": 0.0, "symmetry_number": 12}}, "reaction_enthalpy_at_298_K_kJ_mol": {"ωB97M-V": -206.7, "PW6B95-D3(BJ)": -216.2, "PBE0-D3(BJ)": -203.3, "r²SCAN-D4": -207.2, "range": "12.9 kJ/mol, 6% of their mean size", "signs": "agree"}, "of_which_zero_point_kJ_mol": 4.4, "reaction_entropy_at_298_K_J_mol_K": -77.3, "ωB97M-V_reaction_free_energy_at_1_bar_kJ_mol": {"100 °C": -177.3, "200 °C": -168.5, "300 °C": -159.3, "400 °C": -149.9}, "paths": [{"whole_spin": "singlet", "tries": 224, "path": "The lowest found. A lower one may exist.", "stages": [{"saddle_between": "the reactants' complex and the products' complex, by descents on the potential, whose saddle is like this one", "imaginary_mode_cm-1": "363i", "enthalpy_over_the_free_reactants_at_298_K_kJ_mol": {"ωB97M-V": 0.8, "PW6B95-D3(BJ)": -8.0, "PBE0-D3(BJ)": -3.2, "r²SCAN-D4": -3.6, "range": "8.8 kJ/mol, of values near zero", "signs": "too near zero to tell"}, "of_which_zero_point_kJ_mol": 5.5, "entropy_at_298_K_J_mol_K": -238.7, "parting": ["Hf–C 2.52 Å, order 0.72", "H–O 1.06 Å, order 0.58"], "forming": ["Hf–O 2.30 Å, order 0.38", "H–C 1.57 Å, order 0.29"], "other_bonds_between_the_two": ["Hf–H 2.23 Å, order 0.14"], "charge_on_the_first_reactants_atoms_e": 0.04, "structure_Å": "Hf 0.00 0.00 0.00; C 0.57 2.07 -0.84; H 1.47 2.00 -1.48; H -0.21 2.54 -1.46; H 0.81 2.77 -0.03; C 1.14 -1.90 1.21; H 1.61 -1.83 2.21; H 1.77 -2.58 0.60; H 0.19 -2.41 1.38; C -0.56 1.35 2.07; H 0.22 2.00 2.48; C -0.78 0.00 2.41; H -0.21 -0.58 3.14; C -1.84 -0.49 1.60; H -2.24 -1.50 1.62; C -2.30 0.58 0.79; H -3.12 0.54 0.08; C -1.51 1.72 1.08; H -1.60 2.69 0.61; C 0.73 -1.37 -1.98; H 1.79 -1.64 -2.05; C -0.29 -2.13 -1.34; H -0.16 -3.09 -0.85; C -1.50 -1.42 -1.46; H -2.46 -1.73 -1.07; C -1.23 -0.21 -2.16; H -1.95 0.57 -2.41; C 0.14 -0.20 -2.51; H 0.66 0.58 -3.06; C 4.45 0.38 2.29; H 3.86 0.05 3.16; H 5.28 1.00 2.66; H 4.88 -0.51 1.81; Si 3.40 1.33 1.11; O 2.21 0.37 0.53; H 1.94 -0.58 0.92; O 2.77 2.62 1.87; Si 2.55 4.23 1.60; H 3.41 4.99 2.54; H 2.89 4.59 0.21; H 1.13 4.57 1.88; O 4.28 1.86 -0.16; Si 4.33 1.79 -1.79; H 3.56 0.62 -2.29; H 5.75 1.65 -2.20; H 3.77 3.03 -2.38"}], "lowest_complexes_found": [{"what": "the reactants' complex", "enthalpy_over_the_free_reactants_at_298_K_kJ_mol": {"ωB97M-V": -29.6, "PW6B95-D3(BJ)": -32.3, "PBE0-D3(BJ)": -30.5, "r²SCAN-D4": -26.7, "range": "5.6 kJ/mol, 19% of their mean size", "signs": "agree"}, "entropy_at_298_K_J_mol_K": -195.2, "parting": ["Hf–C 2.27 Å, order 0.99", "H–O 0.97 Å, order 0.86"], "forming": ["Hf–O 4.02 Å, order 0.00", "H–C 2.16 Å, order 0.10"], "charge_on_the_first_reactants_atoms_e": 0.04}]}], "rates": {"°C": [100, 200, 300, 400], "log10_rate_constant_cm3_per_molecule_and_s": {"ωB97M-V": [-19.0, -18.9, -18.8, -18.7], "PW6B95-D3(BJ)": [-17.8, -18.0, -18.0, -18.0], "PBE0-D3(BJ)": [-18.5, -18.5, -18.5, -18.4], "r²SCAN-D4": [-18.5, -18.5, -18.5, -18.4], "range": [1.2, 0.9, 0.8, 0.7]}, "ωB97M-V_log10_chance_per_collision": [-9.4, -9.3, -9.2, -9.2], "ωB97M-V_limited_at_300_°C_by": "a saddle", "ωB97M-V_tunnelling_factor_at_the_highest_saddle": [1.1, 1.0, 1.0, 1.0]}, "doubts": ["Some of these results are doubtful; see the notes after them."], "notes_on_the_results": {"doubts": ["Its highest saddle lies below the free reactants in electronic energy, where transition-state theory overstates the rate. No barrier was sought on the way into the complex before it."]}, "run_times": ["search over shapes, conformers and spins, with the learned potential OrbMol-v2, 2 runs (29 to 41 atoms): 193 to 308 s each on 16 vCPUs (AMD EPYC, Intel Xeon).", "ωB97X-D3(BJ) relaxations and vibrations, and single points in four functionals, in PySCF, 2 runs (17 to 29 atoms): 1,464 to 4,411 s each on 8 vCPUs (AMD EPYC).", "search over shapes, conformers and spins, with the learned potential OrbMol-v2, 2 runs (5 to 17 atoms): 9 to 109 s each on 4 vCPUs (AMD EPYC, Intel Xeon).", "ωB97X-D3(BJ) relaxations and vibrations, and single points in four functionals, in PySCF (41 atoms): 18,230 s on 32 vCPUs (AMD EPYC).", "ωB97X-D3(BJ) relaxations and vibrations, and single points in four functionals, in PySCF (5 atoms): 15 s on 4 vCPUs (AMD EPYC).", "search for a reaction's path, with the learned potential OrbMol-v2 (46 atoms): 4,833 s on 16 vCPUs (AMD EPYC).", "ωB97X-D3(BJ) saddle search and vibrations, and single points in four functionals, in PySCF (46 atoms): 16,783 s on 32 vCPUs (Intel Xeon).", "ωB97X-D3(BJ) relaxation of a complex, its vibrations, and single points in four functionals, in PySCF (46 atoms): 14,075 s on 32 vCPUs (AMD EPYC).", "search for a reaction's path, with the learned potential OrbMol-v2 (46 atoms): 2,921 s on 32 vCPUs (AMD EPYC)."]}